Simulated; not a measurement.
{"series": "Adsorption of compounds of Ru on fluorinated bixbyite In₂O₃(111), with 3.4 bridging F per nm²", "what_changes": "the ligands", "about": "These values are gathered from the members' own records, and the series may have further members that aren't given here. A pair of members is compared in the methods that have both. The methods disagree on it if two put it in opposite orders, each by more than any stated margin, and it's otherwise too close to tell if one is within that margin. Signs are counted likewise. A percentage is null where the mean size is within the margin. Agreement between methods doesn't show that they're right.", "quantities": [{"quantity": "adsorption energy, in eV", "methods_and_checks": ["Plane-wave PAW DFT, with one adsorbate in a periodic slab's cell. A learned potential proposed the poses, r²SCAN+rVV10 relaxed the best, and the other functionals took its lowest structure, which they relaxed again on metals and left as it was elsewhere, so another form may be lower in them. Each value is for the lowest structure found in which the adsorbate stays whole, counted from the clean slab and the free adsorbate, and is negative for binding. A member that reacted in every start, or in effect in its lowest structure, is missing. Reactions weren't searched for and no barrier was calculated, so a member with no remark on a lower product may be only metastable too. Members can also differ in their cell, as each one's coverage shows, and unlike surfaces in their slab's thickness and in how fully they're ended."], "members": [{"member": "RuO4", "note": "0.6 per nm²; O bonded to the surface's In at 2.32 Å; its class is unchecked against measurements", "r²SCAN+rVV10": -1.03, "rev-vdW-DF2": -0.65, "RPBE-D3": -0.51, "HSE06-D3": -0.87, "ωB97M-V": -0.81}, {"member": "RuCp2", "note": "0.6 per nm²; no bond to the surface; its class is unchecked against measurements", "r²SCAN+rVV10": -1.26, "rev-vdW-DF2": -1.01, "RPBE-D3": -0.97, "HSE06-D3": -1.27, "ωB97M-V": -1.25}, {"member": "Ru(EtCp)2", "note": "0.6 per nm²; C partly bonded to the surface's In at 2.85 Å; its class is unchecked against measurements", "r²SCAN+rVV10": -1.39, "rev-vdW-DF2": -1.11, "RPBE-D3": -1.08, "HSE06-D3": -1.43, "ωB97M-V": -1.41}], "agreement": {"margin": 0.05, "all methods": {"on_each_member's_sign": {"agree": 3, "disagree": 0}, "on_each_pair's_order": {"agree": 3, "disagree": 0}}, "rev-vdW-DF2 against r²SCAN+rVV10": {"on_each_member's_sign": {"agree": 3, "disagree": 0}, "on_each_pair's_order": {"agree": 3, "disagree": 0}, "mean_difference": 0.303, "mean_absolute_difference_as_percent_of_the_mean_size": 24.7, "mean_absolute_difference_in_changes_between_members_as_percent_of_their_mean_size": 36.1}, "RPBE-D3 against r²SCAN+rVV10": {"on_each_member's_sign": {"agree": 3, "disagree": 0}, "on_each_pair's_order": {"agree": 3, "disagree": 0}, "mean_difference": 0.373, "mean_absolute_difference_as_percent_of_the_mean_size": 30.4, "mean_absolute_difference_in_changes_between_members_as_percent_of_their_mean_size": 63.9}, "HSE06-D3 against r²SCAN+rVV10": {"on_each_member's_sign": {"agree": 3, "disagree": 0}, "on_each_pair's_order": {"agree": 3, "disagree": 0}, "mean_difference": 0.0367, "mean_absolute_difference_as_percent_of_the_mean_size": 5.7, "mean_absolute_difference_in_changes_between_members_as_percent_of_their_mean_size": 55.6}, "ωB97M-V against r²SCAN+rVV10": {"on_each_member's_sign": {"agree": 3, "disagree": 0}, "on_each_pair's_order": {"agree": 3, "disagree": 0}, "mean_difference": 0.07, "mean_absolute_difference_as_percent_of_the_mean_size": 6.8, "mean_absolute_difference_in_changes_between_members_as_percent_of_their_mean_size": 66.7}}}]}